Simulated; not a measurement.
{"material": "P4₂/nmc ZrO₂(101) on P2₁/m V₂O₅(001)", "family": "junctions of semiconductors and insulators", "design": {"substrate": "V2O5", "film": "ZrO2 P4_2/nmc", "fit": 1}, "method": "One abrupt interface between two stoichiometric slabs in vacuum, at 0 K, with the film strained to the substrate. Each crystal was relaxed beforehand in r²SCAN+rVV10 in VASP. The learned potential PET-MAD ranked its faces and endings, and with D3 chose the arrangement, and but for a ferromagnet set the film's thinning and inner displacements and each slab's far face, which DFT holds as they are. r²SCAN+rVV10 in our DFT code (PAW, 480 eV, dipole correction) relaxed up to 6 Å on each side of the interface, and the same atoms of each slab alone, for up to three pairs of endings. The values are those of the pair with the highest work of separation less what its two cuts cost in the potential. Band edges are those of the unstrained bulk crystals in HSE06, plus any spin–orbit shift from r²SCAN in VASP, lined up by the atoms' potentials in each slab's middle, and followed to the interface along any field there.", "check_against_measurements": {"summary": "The valence offsets were compared with published measurements on 103 pairs, whatever face was measured, and the conduction offsets on 40, many of them derived from measured gaps. They were 0.91 and 0.93 eV off (root mean square). Half of the valence offsets were within 0.38 eV, but 19 missed by over 1 eV, and the worst by 3.9 eV. Sorted afterwards, those with a face that is said to be made neutral by a partly filled plane, or with a warning of a field, did no better than predicting no change, and those with a gap of over 6 eV were about 1.2 eV off. The work and the dipole are unchecked. About a fifth of the library was added after this comparison: most of its magnets, ordered alloys and semimetals, every crystal of over 24 atoms, and those with Pr, Nd or a noble gas.", "properties": {"valence offset": {"bar": "missed, with a mean error in a change of 0.92 eV, against a bar of 0.35 and 1.76 for predicting no change", "least_change_taken_as_resolved": "0.95 eV"}, "conduction offset": {"bar": "missed, with a mean error in a change of 0.70 eV, against a bar of 0.35 and 1.42 for predicting no change", "least_change_taken_as_resolved": "0.95 eV"}}}, "warnings": ["Nothing tests whether the two crystals would react, or whether this interface could be grown. Other faces, endings or oxygen contents can give very different values."], "substrate": {"formula": "V2O5", "space_group": "P2_1/m", "lattice_lengths_A": [6.248, 3.549, 6.996], "face": "(001)", "cells_in_the_ending": 1, "outer_planes_before_relaxing": "O, VO at 1.5 Å, O₂ at 2.2 Å, V at 2.8 Å", "hse06_gap_eV": 2.83, "spin_orbit_coupling_included": false, "bare_ionisation_energy_eV": 9.77, "bare_electron_affinity_eV": 6.94}, "film": {"formula": "ZrO2", "space_group": "P4_2/nmc", "lattice_lengths_A": [3.596, 3.596, 5.201], "face": "(101)", "cells_in_the_ending": 1, "outer_planes_before_relaxing": "O₂, Zr₂ at 0.9 Å, O₂ at 1.6 Å, O₂ at 3.1 Å", "hse06_gap_eV": 5.69, "spin_orbit_coupling_included": true, "bare_ionisation_energy_eV": 8.37, "bare_electron_affinity_eV": 2.68}, "fit": "1 cell of ZrO₂(101) on 1 of V₂O₅(001), with [010] along [010], in 22.2 Å² and 84 atoms; the film is strained by −1.2% and −1.3% in the plane and +2.3% along its normal", "values": {"valence_offset_eV": 1.47, "conduction_offset_eV": 4.33, "work_of_separation_J_per_m2": 0.51, "shortest_distance_across_A": 2.32, "interface_dipole_eV": 0.07, "alignment": "staggered (type II), with the lower conduction edge in V₂O₅ and the higher valence edge in ZrO₂"}, "standard_errors": {}, "definitions": {"valence_offset_eV": "The film's valence edge less the substrate's.", "conduction_offset_eV": "The film's conduction edge less the substrate's.", "work_of_separation_J_per_m2": "The energy to part the interface into two relaxed slabs, with the film still strained.", "shortest_distance_across_A": "The shortest distance between an atom of the substrate and one of the film.", "interface_dipole_eV": "How far joining raises the film's levels against the substrate's, from where a common vacuum level puts them."}, "search": ["the learned potential PET-MAD, with D3's dispersion, relaxed 32 placings, and has a work of separation of 0.80 J/m² for this one", "V₂O₅ ends, before relaxing and in one cell of its face, in O, VO at 1.5 Å, O₂ at 2.2 Å, V at 2.8 Å", "ZrO₂ ends, before relaxing and in one cell of its face, in O₂, Zr₂ at 0.9 Å, O₂ at 1.6 Å, O₂ at 3.1 Å"], "other_endings": [], "bonding": "shortest distance across 2.32 Å (Zr–O, the film's atom first); contacts within 1.17 times their covalent radii and 0.7 Å of both atoms' shortest: Zr–O 4.5 per nm² at 2.32 Å", "structure": {"cell_A": [[3.549, 0.0, 0.0], [0.0, 6.248, 0.0], [0.0, 0.0, 56.0]], "symbols": "O O V O O V O O V O O V O O O O V O O V O O V O O V O O O O V O O V O O V O O V O O O O Zr Zr O O O O Zr Zr O O O O Zr Zr O O O O Zr Zr O O O O Zr Zr O O O O Zr Zr O O O O Zr Zr O O", "substrate_atoms": 42, "positions_from_the_learned_potential_A": [[2.66, 1.88, 6.88], [2.66, 5.88, 8.26], [2.66, 1.48, 8.38], [0.89, 1.51, 9.0], [2.66, 3.38, 9.13], [2.66, 4.91, 9.68], [0.88, 5.21, 10.14], [2.66, 0.82, 10.62], [0.88, 1.13, 11.07], [0.89, 2.66, 11.6], [2.66, 4.53, 11.77], [0.88, 4.57, 12.37], [0.89, 0.15, 12.5], [2.66, 1.95, 13.87], [0.89, 4.15, 13.88], [2.66, 5.95, 15.25], [2.66, 1.55, 15.4], [0.89, 1.56, 16.0], [2.66, 3.43, 16.15], [2.66, 4.97, 16.68], [0.89, 5.29, 17.15], [2.66, 0.85, 17.6], [0.89, 1.16, 18.07], [0.89, 2.71, 18.6], [2.66, 4.58, 18.75], [0.89, 4.58, 19.35], [0.89, 0.19, 19.5], [2.66, 1.99, 20.87], [0.89, 4.18, 20.88], [2.66, 6.02, 22.28], [2.66, 1.62, 22.38], [0.89, 1.64, 23.0], [2.66, 3.5, 23.14], [2.66, 5.03, 23.68], [0.89, 5.34, 24.17], [2.66, 0.98, 24.64], [0.88, 1.32, 25.02], [0.89, 2.82, 25.59], [2.66, 4.7, 25.74], [0.88, 4.8, 26.32], [0.89, 0.31, 26.5], [0.88, 4.3, 27.84], [0.86, 6.0, 49.12], [2.65, 3.18, 48.92], [2.66, 0.92, 48.18], [0.87, 4.12, 48.26], [0.88, 1.79, 47.58], [2.64, 5.3, 47.33], [0.87, 3.91, 46.16], [2.65, 1.18, 45.91], [2.65, 5.16, 45.27], [0.87, 2.04, 45.27], [0.87, 6.01, 44.66], [2.65, 3.29, 44.37], [0.87, 1.86, 43.18], [2.65, 5.43, 42.87], [2.65, 3.15, 42.3], [0.87, 0.0, 42.22], [0.87, 3.98, 41.67], [2.65, 1.3, 41.35], [0.87, 6.08, 40.15], [2.65, 3.41, 39.84], [2.65, 1.13, 39.28], [0.87, 4.23, 39.2], [0.87, 1.96, 38.64], [2.65, 5.53, 38.32], [0.87, 4.06, 37.13], [2.65, 1.39, 36.82], [2.65, 5.36, 36.25], [0.87, 2.21, 36.17], [0.87, 6.19, 35.62], [2.65, 3.51, 35.3], [0.87, 2.05, 34.13], [2.65, 5.65, 33.85], [2.65, 3.35, 33.2], [0.87, 0.2, 33.17], [0.87, 4.22, 32.68], [2.65, 1.49, 32.3], [0.88, 0.04, 31.13], [2.65, 3.69, 30.85], [2.65, 1.3, 30.23], [0.87, 4.49, 30.08], [0.87, 2.21, 29.6], [2.65, 5.75, 29.31]], "relaxed_positions_A": [[2.66, 1.88, 6.88], [2.66, 5.88, 8.26], [2.66, 1.48, 8.38], [0.89, 1.51, 9.0], [2.66, 3.38, 9.13], [2.66, 4.91, 9.68], [0.88, 5.21, 10.14], [2.66, 0.82, 10.62], [0.88, 1.13, 11.07], [0.89, 2.66, 11.6], [2.66, 4.53, 11.77], [0.88, 4.57, 12.37], [0.89, 0.15, 12.5], [2.66, 1.95, 13.87], [0.89, 4.15, 13.88], [2.66, 5.95, 15.25], [2.66, 1.55, 15.4], [0.89, 1.56, 16.0], [2.66, 3.43, 16.15], [2.66, 4.97, 16.68], [0.89, 5.29, 17.15], [2.66, 0.85, 17.6], [0.89, 1.16, 18.07], [0.89, 2.71, 18.6], [2.66, 4.58, 18.75], [0.89, 4.58, 19.35], [0.89, 0.19, 19.5], [2.66, 1.99, 20.87], [0.89, 4.18, 20.88], [2.66, 6.02, 22.26], [2.66, 1.63, 22.39], [0.89, 1.63, 22.99], [2.66, 3.5, 23.14], [2.66, 5.04, 23.68], [0.89, 5.35, 24.16], [2.66, 0.94, 24.61], [0.89, 1.26, 25.06], [0.89, 2.79, 25.62], [2.66, 4.66, 25.75], [0.88, 4.71, 26.33], [0.89, 0.28, 26.5], [0.88, 4.29, 27.86], [0.86, 6.02, 49.12], [2.65, 3.19, 48.92], [2.67, 0.93, 48.18], [0.87, 4.13, 48.26], [0.88, 1.81, 47.58], [2.64, 5.32, 47.33], [0.87, 3.93, 46.16], [2.65, 1.19, 45.91], [2.65, 5.17, 45.27], [0.88, 2.06, 45.27], [0.88, 6.03, 44.66], [2.65, 3.31, 44.37], [0.87, 1.87, 43.18], [2.65, 5.45, 42.87], [2.65, 3.17, 42.3], [0.88, 0.02, 42.22], [0.88, 4.0, 41.67], [2.65, 1.32, 41.35], [0.87, 6.1, 40.15], [2.65, 3.43, 39.84], [2.65, 1.15, 39.28], [0.88, 4.25, 39.2], [0.88, 1.98, 38.64], [2.65, 5.55, 38.32], [0.87, 4.08, 37.13], [2.65, 1.41, 36.82], [2.65, 5.38, 36.25], [0.88, 2.23, 36.17], [0.88, 6.2, 35.62], [2.65, 3.53, 35.3], [0.88, 2.08, 34.11], [2.65, 5.62, 33.81], [2.65, 3.36, 33.22], [0.87, 0.22, 33.19], [0.87, 4.2, 32.58], [2.65, 1.49, 32.3], [0.88, 0.06, 31.13], [2.65, 3.63, 30.82], [2.65, 1.3, 30.23], [0.87, 4.48, 30.17], [0.88, 2.18, 29.56], [2.65, 5.72, 29.32]], "largest_force_eV_per_A": 0.048}, "notes_on_the_results": {"warnings": ["Alone, the slab of ZrO₂ carries a field, by which its bare levels were moved 0.12 eV."]}, "run_times": ["structure search with the learned potential PET-MAD and D3 (84 atoms): 197 s on 16 vCPUs (AMD EPYC).", "r²SCAN+rVV10 potentials and edges of a bulk crystal in our DFT code, 2 runs (6 to 14 atoms): 4 to 6 s each on 16 vCPUs (AMD EPYC).", "HSE06 band edges of a bulk crystal in our DFT code, 2 runs (6 to 14 atoms): 6 to 11 s each on 16 vCPUs (AMD EPYC).", "r²SCAN+rVV10 relaxation of a slab in our DFT code, 3 runs (42 to 84 atoms): 37 to 203 s each on 16 vCPUs (AMD EPYC).", "r²SCAN+rVV10 single point of a slab in our DFT code, 3 runs (42 to 84 atoms): 17 to 68 s each on 16 vCPUs (AMD EPYC)."]}